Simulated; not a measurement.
{"property": "local vibrational modes of a defect", "host": "α-Al₂O₃", "formula": "Al2O3", "defect": "N on a site of O paired with N on a site of O", "symbol": "N_O–N_O", "charge": "+1", "space_group_of_the_host": "R-3c", "series": ["Local modes of N on a site of O paired with another defect, in α-Al₂O₃", "Local modes of N_O–N_O in α-Al₂O₃, by charge", "Local modes of N_O–N_O(+1) across hosts"], "method": "Every value is calculated by DFT, and not measured, in the plane-wave PAW program VASP 6.6.1, and is in the meta-GGA r²SCAN unless it's under another method's name. The cell has 80 sites, on the lattice of r²SCAN in our DFT code, with one mean-value k-point, a cutoff of 500 eV and the PAW files Al, N_GW_new and O_GW_new. Its charge has a uniform background, and its forces no correction for that. Each run began with a rough one in PBEsol, from neutral atoms, whose mismatch in charge can set off a BRMIX warning there. The form and spin that it starts from were the lowest at this charge in HSE06, in a search of many sites, shapes and spins in our DFT code, on an earlier build, in which this charge is stable for some Fermi levels. That leaves out states whose carrier spreads into the host's bands. Such a search misses a lower form in about 4% of cases. r²SCAN relaxed that start, and moved each light atom (N#2 and N#1) by ±0.02 Å along three axes. The other force constants began as the perfect supercell's in r²SCAN, with guessed springs for new bonds. Those that a local mode needs were then calculated, by further moves along it, until at least 95% of it lay along calculated moves. That analysis is by our own code. To compare methods, the screened hybrid HSE06 and the GGAs PBEsol and RPBE were each set to relax the defect in that cell, and to move it there along the highest of those modes, up to three (only the highest of a degenerate set), allowing for a small change in their shape. All keep that one lattice. Each method's own would change its values. There is no dispersion term, spin–orbit coupling, temperature or zero-point expansion of the lattice.", "lab_check": "For modes of heavier atoms, r²SCAN passed a check against 45 measured lines in semiconductors, with none in an oxide. It found no mode for one. Its harmonic values of the rest were 2.0% off on average and 9% at worst, and its changes between defects in one host were 8% off, with the right sign in 269 of the 270 that were over 3%. HSE06 was about 2% off, and PBEsol and RPBE 3 to 4% too low. Over both H and heavier atoms, 45 isotope shifts were 4.6% off. Most of the measured lines were read in abstracts, reviews and tables, and no mode in a gap of the host's bands was among them.", "known_error": "In 95 defects in oxides, nitrides and other crystals with wide gaps, a cell of about twice this size changed local modes by 0.5% on average and 2.6% at most, but for one that relaxed otherwise. A 2×2×2 k-mesh changed those of about 120 defects by 0.2% on average and 3% at most. Harder PAW files at 950 eV changed 115 defects' modes by 0.5% on average and 7% at most. Moving every atom changed three defects' by at most 0.2%. A mode near a band's edge can count as local in one cell and not in another, and one can be missed if it's weakly localised, above all in a gap, or if it lies mostly on a displaced neighbour. Under 1,000 cm⁻¹ HSE06's values, which come from its forces, are now and then rough. ", "definitions": "A local mode here lies outside the perfect crystal's phonon bands (over 1% above their top, or in a gap and 2.5% clear of them), and has at least 30% of its kinetic energy on the light atoms and their neighbours. The defect's other atoms may have modes of their own, which are given apart, and only where they were calculated and lie over 2% above the bands. The point group is that of the atoms within about 3 Å of the defect, to 0.05 Å. Modes that it makes degenerate are given as one, at their mean, since the cell's shape and its k-points can split them, and can lower the point group too. Wavenumbers are harmonic unless they're called anharmonic, and are for each element's commonest isotope. Whether a mode shows in infrared absorption or Raman scattering isn't calculated. A light atom's force constants and own wavenumbers are with every other atom held, along its three principal axes, and aren't lines of a spectrum. Its quartiles are those of the wavenumbers among which its kinetic energy along that axis is shared once all atoms move. Inside the host's bands these are rough, since they rest mostly on the perfect crystal's force constants, and are no sharp lines. A small v is a vacancy.", "structure_in_r²SCAN": {"shape": "One N lies 0.75 Å from a 4-fold site of O, with 1 N at 1.45 Å and 3 Al at 1.85 to 2.01 Å. One N lies 0.63 Å from a 4-fold site of O, with 1 N at 1.45 Å, 3 Al at 1.92 to 2.05 Å and 1 O at 2.49 Å. Those two atoms are 1.45 Å apart.", "point_group": "C1", "atoms_Å": {"N#1": "0.000 0.000 0.000", "N#2": "-0.515 -0.780 -1.103", "Al#3": "1.179 -1.411 -0.158", "Al#4": "-1.360 0.317 -2.434", "Al#5": "-1.385 0.144 1.408", "Al#6": "1.032 1.512 -0.824", "Al#7": "-1.359 -2.587 -0.624"}, "largest_force_left_eV/Å": 0.009}, "electrons_in_r²SCAN": {"net_spin_μB": 1, "moments_in_the_atoms'_spheres_μB": {"N#1": 0.17, "N#2": 0.44}, "least_gap_within_one_spin_at_the_k_point_eV": 1.11, "energies_of_other_net_spins_above_it_unrelaxed_eV": {"3 μB": 5.17}}, "top_of_the_host's_phonon_bands_in_r²SCAN": "877 cm⁻¹, from the force constants of a perfect cell of 190 sites. Those lack the long-range field of the longest longitudinal optical waves, which may lie higher, or in a gap. Without that field a gap among the optical bands can also close, and a mode in it then isn't listed.", "local_modes": [{"r²SCAN_wavenumber_cm⁻¹": 966, "degeneracy": 1, "lies": "10% above the host's phonon bands", "motion": "It mainly stretches N#1–N#2.", "shares_of_its_kinetic_energy": {"N#2": 0.49, "N#1": 0.44, "Al#3": 0.02}, "moves_for_a_longest_of_1": {"N#1": "0.14 0.63 0.70", "N#2": "-0.43 -0.29 -0.85", "Al#3": "0.10 -0.12 -0.01", "Al#4": "0.03 -0.07 0.07"}, "changes_of_bonds_with_those_moves": {"N#1–N#2": 1.88, "N#2–Al#4": -0.72, "N#2–Al#3": 0.78, "N#2–Al#7": -0.27, "N#1–Al#3": 0.61, "N#1–Al#5": -0.44, "N#1–Al#6": -0.25}, "direction_of_N#2's_move": "32° from the c axis", "isotopes_in_r²SCAN": [{"change": "¹⁵N in place of ¹⁴N at N#2 and N#1", "wavenumber_cm⁻¹": 935, "shift_cm⁻¹": -30.3}], "by_method_cm⁻¹": {"r²SCAN": 966, "HSE06": 1053, "PBEsol": 989, "RPBE": 956}, "methods'_range_as_%_of_their_mean": 9.8}], "light_atoms_in_r²SCAN": [{"atom": "N#2", "neighbours_Å": {"N#1": 1.446, "Al#4": 1.92, "Al#3": 2.039, "Al#7": 2.052}, "principal_axes": [{"axis": "0.46 0.04 0.89", "force_constant_eV/Å²": 30.3, "own_wavenumber_cm⁻¹": 767, "quartiles_cm⁻¹": [450, 760, 970]}, {"axis": "0.10 0.99 -0.09", "force_constant_eV/Å²": 20.8, "own_wavenumber_cm⁻¹": 636, "quartiles_cm⁻¹": [440, 700, 750]}, {"axis": "0.88 -0.13 -0.45", "force_constant_eV/Å²": 12.4, "own_wavenumber_cm⁻¹": 491, "quartiles_cm⁻¹": [390, 470, 580]}]}, {"atom": "N#1", "neighbours_Å": {"N#2": 1.446, "Al#3": 1.845, "Al#5": 1.98, "Al#6": 2.007}, "principal_axes": [{"axis": "0.15 -0.76 -0.63", "force_constant_eV/Å²": 27.6, "own_wavenumber_cm⁻¹": 732, "quartiles_cm⁻¹": [380, 740, 970]}, {"axis": "0.82 0.45 -0.36", "force_constant_eV/Å²": 20.8, "own_wavenumber_cm⁻¹": 636, "quartiles_cm⁻¹": [540, 640, 750]}, {"axis": "0.56 -0.46 0.69", "force_constant_eV/Å²": 18.2, "own_wavenumber_cm⁻¹": 595, "quartiles_cm⁻¹": [340, 600, 720]}]}], "bonds_by_method_Å": {"N#1–N#2": {"r²SCAN": 1.446, "HSE06": 1.419, "PBEsol": 1.433, "RPBE": 1.45}}, "host_crystal": {"primitive_cell_Å": ["-4.7596 0.0000 0.0000", "2.3798 -4.1219 0.0000", "-2.3798 1.3740 4.3321"], "supercell_matrices": {"80 sites": [[-2, -2, 0], [-2, 0, 0], [0, 0, -2]]}}, "run_times": ["r²SCAN relaxation, force constants and local modes, in VASP, in the small cell (80 atoms): 1,523 s on 16 vCPUs (AMD EPYC).", "HSE06 relaxation and displacements, in VASP, in the small cell (80 atoms): 1,332 s on 32 vCPUs (AMD EPYC).", "PBEsol relaxation and displacements, in VASP, in the small cell (80 atoms): 463 s on 16 vCPUs (AMD EPYC).", "RPBE relaxation and displacements, in VASP, in the small cell (80 atoms): 441 s on 16 vCPUs (AMD EPYC).", "r²SCAN single point at another spin, in VASP, in the small cell (80 atoms): 85 s on 16 vCPUs (Intel Xeon)."]}